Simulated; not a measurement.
{"reaction": "RuOF4 + H → RuOF3 + HF", "what": "Abstraction in the gas: H takes F from Ru.", "about": "One reaction of two uncharged molecules in the gas. The first is a precursor for atomic layer or chemical vapour deposition, a fragment of one or the product of its earlier exchanges, and the other a co-reactant, etchant, by-product or radical that it may meet. Such reactions run where doses overlap, and are only analogues of those on a surface. The reaction was listed by rule, so the same pair may react faster in another way, and its molecules may never have been made. Each is taken as a monomer, though some, such as BH3 and many of Al's, dimerise. Formulas show which atoms are joined, and no multiple bonds.", "method": {"program": "PySCF 2.15.1, in Gaussian basis sets with density fitting. Elements beyond Kr have scalar-relativistic core potentials, and lighter ones no relativity.", "search": "The learned potential OrbMol-v2 searched each molecule's shapes, conformers and spins. It sought the path from random guesses with the bonds half made, and by drawing the free molecules together, and followed each saddle down on both sides. Isomers of one complex are taken to interconvert freely.", "structures": "The lowest few forms of each molecule and the lowest path's saddles were relaxed in ωB97X-D3(BJ), in def2-TZVP with def2-SVP on C and H. So were that path's intermediates, and the reactants' complex and the deepest one where the potential binds them by over 34 kJ/mol, in one whole spin. That functional also gave the harmonic vibrations (by finite differences), the dipoles, the Mayer bond orders and the Hirshfeld charges, whose free atoms are spherical, spin-restricted Hartree–Fock ones.", "energies": "Single points on those structures in def2-TZVPD, with no counterpoise correction. ωB97M-V is the main method, and each molecule has the spin that is lowest in it. Open shells are unrestricted, and so is a singlet saddle, pair's complex or molecule with a partly filled d shell, where ωB97X-D3(BJ) finds that lower. Those states were tested for stability only in that functional, from which the others start. The d⁰ molecules of Cr, Ru and Os were tested too, unless a doubt says otherwise, but are taken as open shells only where all four functionals prefer that by 8 kJ/mol or more, since exact exchange favours it. Other singlet molecules are restricted and untested. r²SCAN has no exact exchange, and usually puts barriers too low. Spin–orbit coupling is left out, but for the levels of free O, OH and halogen atoms, which are from separate first-order PBE0 runs in our DFT code.", "CCSD(T)": "On restricted Hartree–Fock orbitals with a frozen core, in def2-TZVPP, plus MP2's change on going to def2-QZVPP. It isn't extrapolated to a complete basis. Transition metals' outer s and p shells, and the d shells of Ga to Br and In to I, are correlated in these valence bases with no counterpoise correction, which overbinds their saddles and complexes (by up to 26 kJ/mol, or 39%, in a few tests in MP2).", "thermal_terms": "Ideal gases at 1 bar, of rigid rotors with unscaled harmonic vibrations, each in one conformer. The entropy of modes under about 100 cm⁻¹ is damped by Grimme's formula. All the methods share these terms."}, "known_errors": ["Against measurements on small molecules, ωB97M-V missed three of our five marks. Its reaction enthalpies are off by 7 kJ/mol on average (8%) in 27 cases with no transition metal, which passed, and by 20 (24%) in 14 with one, which missed. Its 16 rates of abstraction are off threefold on average, which passed. Its 12 other rates are off twentyfold, and their changes between like cases by 106%, which missed. The worst are its only two of transition metals: Ti(NMe2)4 with NH3 is ten million times too slow, for no known reason, and Fe(CO)4 with H2, which changes spin, 20,000 times too fast. Its 20 activation energies are off by 7 kJ/mol (42%), which missed. In that order CCSD(T), which lacks that Ti case, is off by 6%, 16%, elevenfold, eightfold and 21%. Four more cases have no calculated rate. Nearly all the rates are of silanes and germanes, and none is of Mo, W, Ru, Rh or Ir, nor of an exchange between centres, a silylation, an addition to an oxo or a transfer of O.", "In 47 random cases with a rate, most of them small, a separate search from other random starts gave one over ten times higher in 1 (2%), by 300,000 times, and over ten times lower in 2.", "DFT refines only the potential's lowest saddle for a stage, unless that fails. "], "molecules": {"RuOF4": {"spin": "singlet", "other_spins_over_it_kJ_mol": {"triplet": {"ωB97M-V": 39.7, "PW6B95-D3(BJ)": 29.9, "PBE0-D3(BJ)": 22.1, "r²SCAN-D4": 12.0}}, "reacting_bonds": ["Ru–F 1.83 Å, order 0.83"], "charges_e": ["Ru +1.00"], "dipole_D": 2.36, "symmetry_number": 4}, "H": {"spin": "doublet", "dipole_D": 0.0, "symmetry_number": 1}, "RuOF3": {"spin": "doublet", "charges_e": ["Ru +0.94"], "dipole_D": 2.5, "symmetry_number": 1}, "HF": {"spin": "singlet", "reacting_bonds": ["H–F 0.93 Å, order 0.97"], "dipole_D": 1.9, "symmetry_number": 1}}, "reaction_enthalpy_at_298_K_kJ_mol": {"ωB97M-V": -292.4, "PW6B95-D3(BJ)": -283.2, "PBE0-D3(BJ)": -273.5, "r²SCAN-D4": -227.7, "CCSD(T)": -278.6, "range": "64.7 kJ/mol, 24% of their mean size", "signs": "agree"}, "of_which_zero_point_kJ_mol": 13.2, "reaction_entropy_at_298_K_J_mol_K": 72.0, "ωB97M-V_reaction_free_energy_at_1_bar_kJ_mol": {"100 °C": -319.1, "200 °C": -325.9, "300 °C": -332.4, "400 °C": -338.7}, "paths": [{"whole_spin": "doublet", "tries": 264, "path": "The lowest found, which DFT didn't confirm whole, so it has no rate. A lower one may exist.", "stages": [{"no_saddle_in_DFT": "The potential has one between the reactants' complex and the products' complex. DFT converged one from it, but its descents didn't reach those minima.", "electronic_energy_of_the_potentials_saddle_over_the_free_reactants_kJ_mol": {"ωB97M-V": 41.7, "PW6B95-D3(BJ)": 27.5, "PBE0-D3(BJ)": 26.6, "r²SCAN-D4": 9.1, "range": "32.6 kJ/mol, 124% of their mean size", "signs": "agree"}}], "lowest_complexes_found": [{"what": "the products' complex", "enthalpy_over_the_free_reactants_at_298_K_kJ_mol": {"ωB97M-V": -337.0, "PW6B95-D3(BJ)": -324.0, "PBE0-D3(BJ)": -312.0, "r²SCAN-D4": -273.9, "range": "63.1 kJ/mol, 20% of their mean size", "signs": "agree"}, "entropy_at_298_K_J_mol_K": -55.9, "parting": ["Ru–F 2.31 Å, order 0.22"], "forming": ["H–F 0.94 Å, order 0.91"], "charge_on_the_first_reactants_atoms_e": -0.25, "spin_on_them": 1.0}, {"what": "the reactants' complex", "enthalpy_over_the_free_reactants_at_298_K_kJ_mol": {"ωB97M-V": 0.8, "PW6B95-D3(BJ)": 0.3, "PBE0-D3(BJ)": 0.4, "r²SCAN-D4": 0.3, "range": "0.5 kJ/mol, of values near zero", "signs": "too near zero to tell"}, "entropy_at_298_K_J_mol_K": -43.1, "parting": ["Ru–F 1.83 Å, order 0.83"], "forming": ["H–F 3.35 Å, order 0.00"], "charge_on_the_first_reactants_atoms_e": -0.01, "spin_on_them": 0.01}]}], "run_times": ["search over shapes, conformers and spins, with the learned potential OrbMol-v2, 3 runs (2 to 6 atoms): 12 to 29 s each on 4 vCPUs (AMD EPYC).", "ωB97X-D3(BJ) relaxations and vibrations, and single points in four functionals, in PySCF, 2 runs (5 to 6 atoms): 2,791 to 3,253 s each on 16 vCPUs (AMD EPYC).", "ωB97X-D3(BJ) relaxations and vibrations, and single points in four functionals, in PySCF, 2 runs (1 to 2 atoms): 3 to 10 s each on 4 vCPUs (AMD EPYC).", "search for a reaction's path, with the learned potential OrbMol-v2, 2 runs (7 atoms): 183 to 269 s each on 16 vCPUs (AMD EPYC).", "ωB97X-D3(BJ) saddle search and vibrations, and single points in four functionals, in PySCF (7 atoms): 1,682 s on 8 vCPUs (AMD EPYC).", "ωB97X-D3(BJ) relaxation of a complex, its vibrations, and single points in four functionals, in PySCF, 2 runs (7 atoms): 464 to 476 s each on 8 vCPUs (AMD EPYC).", "CCSD(T) in a triple-zeta basis, and MP2 in that and a quadruple-zeta one, in PySCF, 2 runs (5 to 6 atoms): 455 to 1,675 s each on 8 vCPUs (AMD EPYC, Intel Xeon).", "CCSD(T) in a triple-zeta basis, and MP2 in that and a quadruple-zeta one, in PySCF, 2 runs (1 to 2 atoms): 2 to 4 s each on 4 vCPUs (AMD EPYC)."]}